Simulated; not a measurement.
{"property": "how strain changes a point defect's energies", "host": "zinc-blende GaAs", "formula": "GaAs", "defect": "Se on a site of As paired with a vacancy of Ga", "symbol": "Se_As–v_Ga", "method": "Plane-wave PAW DFT, in a supercell of 256 sites with one k-point away from Γ, Gaussian smearing of 0.01 eV and no symmetry, at 0 K and without vibrations, dispersion or spin–orbit coupling. Each charge starts from its own lowest site, structure and spin, which a search of many sites, rebonded shapes and random moves had found in r²SCAN and HSE06, without strain and with an older build. Other low shapes or spins were tried again here, and any that came lower was taken. HSE06 relaxed the atoms to 0.005 eV/Å without strain, and to 0.01 at each strain of the series. DD-r²SCAN and r²SCAN each moved the atoms again, without strain. Each method has its own lattice and elastic constants, and its cutoff's middle is 390 eV in HSE06, 450 eV in DD-r²SCAN and 450 eV in r²SCAN. DD-r²SCAN is a dielectric-dependent global hybrid on r²SCAN, whose 8.6% of exact exchange is the inverse of r²SCAN's optical permittivity. G₀W₀ gives only the slope of the host's gap, on r²SCAN's orbitals and lattice and among 6×6×6 k-points, and warned that its gap or screening isn't converged. Each relaxed cell was searched for lower electronic states, with an open shell's net spin held. A strained one starts from the unstrained structure and magnetic order, so another form may come lower under strain. Dipoles come from the stress less the perfect supercell's, averaged over the defect's own symmetry. Charged formation energies have Kumagai and Oba's correction, with r²SCAN's static permittivity and its slope in the strain. Their dipoles take the band edge's own slope, in place of the program's estimated offset.", "known_error": "Against measurements, and as a share of their mean size, HSE06 missed the volumes of 12 dopants in Si, Ge, GaAs and diamond by 20% on average, the pressure shifts of 16 levels in Si, Ge, GaAs and InP by 19%, and the traceless dipoles of 6 defects in Si and diamond by 26%, with every clear sign right. Most of those levels' shifts are largely the band's own. No other host was checked, and so no oxide or nitride.", "definitions": "Strain and stress are positive in tension. The conventional cell's a lies along x and its b in the plane of x and y, and tensors are listed as xx, yy, zz, yz, xz and xy. The elastic dipole is minus the formation energy's slope in the strain, with the atoms' chemical potentials fixed. The relaxation volume is that energy's slope in the pressure, where 1 Å³ is 6.24 meV/GPa. It's the crystal's change of volume at a fixed number of sites. An atom's listed neighbours are only its nearest, and may leave out bonds that are over about a tenth longer. So these volumes and the series leave out the new site that a vacancy's atom may take elsewhere, which its formation volume and enthalpy would include. A charged defect's values depend on where its electrons go, and have the Fermi level tied to the valence band's top unless they name the conduction band. Where a strain splits either edge, dipoles and slopes take its mean, while the series takes the highest valence state and the lowest conduction one. Under biaxial strain the crystal is a film on the named plane with a free face, and under uniaxial stress a bar along the named direction with free sides, both by linear elasticity. Slopes are for the printed orientation under each equivalent plane or direction. The series takes at each sign the one that lowers the energy most, as if the defect could turn. Each charge is oriented and turned by itself, so the difference of two charges' printed slopes needn't be a level's.", "notes": ["At the charge 0: Another spin lay close in the search, so the spin is uncertain.", "At a biaxial strain of -2% in HSE06, the charge -1 may have changed its form, as an atom moved 0.30 Å and its spin moved."], "host_crystal": {"space_group": "F-43m", "a_b_c_Å": {"HSE06": [5.684, 5.684, 5.684], "DD-r²SCAN": [5.658, 5.658, 5.658], "r²SCAN": [5.668, 5.668, 5.668]}, "volume_per_atom_Å3": {"HSE06": 22.95, "DD-r²SCAN": 22.64, "r²SCAN": 22.76}, "bulk_modulus_GPa": {"HSE06": 72, "DD-r²SCAN": 75, "r²SCAN": 72}, "elastic_constants_in_HSE06_GPa": {"C11": 117, "C12": 50, "C44": 60}, "band_gap_eV": {"HSE06": 1.28, "DD-r²SCAN": 1.4, "r²SCAN": 0.96}, "gap_under_pressure_meV_per_GPa": {"HSE06": 117.0, "DD-r²SCAN": 113.9, "r²SCAN": 110.7, "G₀W₀": 123.9}, "dipole_to_add_per_unit_charge_for_the_conduction_band_in_HSE06_eV": [8.4, 8.4, 8.4, 0.0, 0.0, 0.0]}, "states": [{"charge": 0, "net_spin_μB": 2, "structure_in_HSE06": {"point_group_within_0.04_Å": "3m", "in_words": "One Se has 3 Ga at 2.48 Å, and lies on a site of As, which in the perfect crystal has 4 neighbours at a mean 2.46 Å. A site of Ga, which in the perfect crystal has 4 neighbours at a mean 2.46 Å, is empty, with 3 As at 2.30 Å and 1 Se at 2.41 Å from its middle. The largest moments, in μB, are 0.37 on As, 0.36 on As and 0.36 on As.", "nearest_atoms_Å": ["Se 0.70 0.70 -0.70", "As -2.05 -2.05 -0.59", "As 0.59 -2.05 2.05", "As -2.05 0.59 2.05", "Ga 2.17 -0.66 -2.17", "Ga -0.66 2.17 -2.17", "Ga 2.17 2.17 0.66"]}, "Bader_charges_and_volumes_in_HSE06": "Se -0.80 e and 32.9 Å³; the perfect host's As -0.82 e and 29.4 Å³; the perfect host's Ga +0.82 e and 16.5 Å³", "elastic_dipole_eV": {"HSE06": [-4.5, -4.5, -4.5, -2.6, -2.6, 2.6], "DD-r²SCAN": [-4.7, -4.7, -4.7, -2.5, -2.5, 2.5], "r²SCAN": [-5.0, -5.0, -5.0, -2.5, -2.5, 2.5]}, "relaxation_volume_Å3": {"HSE06": -10.1, "DD-r²SCAN": -10.0, "r²SCAN": -11.0}, "slopes_of_the_formation_energy": {"meV_per_%_of_biaxial_strain": {"(0 0 1), (0 1 0), (1 0 0)": {"HSE06": 52, "DD-r²SCAN": 54, "r²SCAN": 57}}, "meV_per_%_of_strain_under_uniaxial_stress": {"[1 1 0], [1 0 -1], [0 1 -1]": {"HSE06": 0, "DD-r²SCAN": 1, "r²SCAN": 3}, "[1 -1 0], [0 1 1], [1 0 1]": {"HSE06": 52, "DD-r²SCAN": 52, "r²SCAN": 53}}}}, {"charge": -1, "net_spin_μB": 1, "structure_in_HSE06": {"point_group_within_0.04_Å": "m", "in_words": "One Se has 3 Ga at 2.48 to 2.49 Å, and lies on a site of As, which in the perfect crystal has 4 neighbours at a mean 2.46 Å. A site of Ga, which in the perfect crystal has 4 neighbours at a mean 2.46 Å, is empty, with 2 As at 2.17 Å, 1 Se at 2.42 Å and 1 As at 2.45 Å from its middle. The largest moments, in μB, are 0.51 on As.", "nearest_atoms_Å": ["Se 0.69 -0.69 0.70", "As -1.99 -0.54 -1.93", "As 0.54 1.99 -1.93", "As -2.12 2.12 0.68", "Ga -0.67 -2.18 2.14", "Ga 2.18 0.67 2.14", "Ga 2.16 -2.16 -0.68"]}, "Bader_charges_and_volumes_in_HSE06": "Se -0.79 e and 32.5 Å³", "elastic_dipole_eV": {"HSE06": [-4.5, -4.5, -6.0, -2.3, 2.3, 0.8], "DD-r²SCAN": [-4.6, -4.6, -6.2, -2.4, 2.4, 0.9], "r²SCAN": [-5.0, -5.0, -6.8, -2.5, 2.5, 0.9]}, "relaxation_volume_Å3": {"HSE06": -11.2, "DD-r²SCAN": -11.0, "r²SCAN": -12.4}, "relaxation_volume_with_the_Fermi_level_at_the_conduction_band_Å3": {"HSE06": -30.0, "DD-r²SCAN": -29.2, "r²SCAN": -30.1}, "slopes_of_the_formation_energy": {"meV_per_%_of_biaxial_strain": {"(0 0 1)": {"HSE06": 40, "DD-r²SCAN": 39, "r²SCAN": 41}, "(0 1 0), (1 0 0)": {"HSE06": 67, "DD-r²SCAN": 69, "r²SCAN": 76}}, "meV_per_%_of_strain_under_uniaxial_stress": {"[1 1 0]": {"HSE06": 11, "DD-r²SCAN": 9, "r²SCAN": 11}, "[1 -1 0]": {"HSE06": 27, "DD-r²SCAN": 29, "r²SCAN": 29}, "[1 0 -1], [0 1 1]": {"HSE06": 56, "DD-r²SCAN": 58, "r²SCAN": 62}, "[0 1 -1], [1 0 1]": {"HSE06": 10, "DD-r²SCAN": 10, "r²SCAN": 12}}}}, {"charge": -2, "net_spin_μB": 0, "structure_in_HSE06": {"point_group_within_0.04_Å": "3m", "in_words": "One Se has 3 Ga at 2.48 Å, and lies on a site of As, which in the perfect crystal has 4 neighbours at a mean 2.46 Å. A site of Ga, which in the perfect crystal has 4 neighbours at a mean 2.46 Å, is empty, with 3 As at 2.18 Å and 1 Se at 2.42 Å from its middle.", "nearest_atoms_Å": ["Se 0.70 -0.70 0.70", "As -1.96 -0.56 -1.96", "As 0.56 1.96 -1.96", "As -1.96 1.96 0.56", "Ga 2.15 -2.15 -0.69", "Ga -0.69 -2.15 2.15", "Ga 2.15 0.69 2.15"]}, "Bader_charges_and_volumes_in_HSE06": "Se -0.78 e and 31.9 Å³", "elastic_dipole_eV": {"HSE06": [-5.8, -5.8, -5.8, -0.3, 0.3, -0.3], "DD-r²SCAN": [-5.6, -5.6, -5.6, -0.2, 0.2, -0.2], "r²SCAN": [-5.7, -5.7, -5.7, -0.2, 0.2, -0.2]}, "relaxation_volume_Å3": {"HSE06": -12.9, "DD-r²SCAN": -12.1, "r²SCAN": -12.7}, "relaxation_volume_with_the_Fermi_level_at_the_conduction_band_Å3": {"HSE06": -50.4, "DD-r²SCAN": -48.6, "r²SCAN": -48.1}, "slopes_of_the_formation_energy": {"meV_per_%_of_biaxial_strain": {"(0 0 1), (0 1 0), (1 0 0)": {"HSE06": 67, "DD-r²SCAN": 65, "r²SCAN": 66}}, "meV_per_%_of_strain_under_uniaxial_stress": {"[1 1 0], [1 0 -1], [0 1 1]": {"HSE06": 35, "DD-r²SCAN": 33, "r²SCAN": 34}, "[1 -1 0], [0 1 -1], [1 0 1]": {"HSE06": 30, "DD-r²SCAN": 30, "r²SCAN": 31}}}}], "levels": [{"transition": "(0/-1)", "above_the_valence_band_eV": {"HSE06": 0.27, "DD-r²SCAN": 0.29, "r²SCAN": 0.14}, "growth_of_its_distance_from_the_valence_band_meV_per_GPa": {"HSE06": -7, "DD-r²SCAN": -6, "r²SCAN": -9}, "growth_of_its_distance_from_the_conduction_band_meV_per_GPa": {"HSE06": 124, "DD-r²SCAN": 120, "r²SCAN": 119}}, {"transition": "(-1/-2)", "above_the_valence_band_eV": {"HSE06": 0.5, "DD-r²SCAN": 0.52, "r²SCAN": 0.34}, "growth_of_its_distance_from_the_valence_band_meV_per_GPa": {"HSE06": -10, "DD-r²SCAN": -7, "r²SCAN": -2}, "growth_of_its_distance_from_the_conduction_band_meV_per_GPa": {"HSE06": 127, "DD-r²SCAN": 121, "r²SCAN": 113}}], "agreement_of_the_methods": "Each of the defect's volumes and slopes has 3 methods. Of the 20 that aren't close to zero, they agree on every sign, and their range is a median 7% of the largest size. They agree on the order of the charges' volumes.", "series_in_HSE06": {"hydrostatic_pressure": {"volume_change_%": [-1.5, 0.0, 1.5], "pressure_GPa": [1.12, 0.0, -1.04], "band_gap_eV": [1.413, 1.285, 1.158], "charge_0": {"change_in_formation_energy_meV": [-79, 0, 59], "mean_distance_from_Se_to_its_3_nearest_Ga_Å": [2.474, 2.484, 2.494], "mean_distance_from_an_empty_site_of_Ga_to_its_neighbours_Å": [2.281, 2.33, 2.377]}, "charge_-1": {"change_in_formation_energy_meV": [-86, 0, 65], "mean_distance_from_Se_to_its_3_nearest_Ga_Å": [2.471, 2.481, 2.491], "mean_distance_from_an_empty_site_of_Ga_to_its_neighbours_Å": [2.256, 2.301, 2.346]}, "charge_-2": {"change_in_formation_energy_meV": [-96, 0, 78], "mean_distance_from_Se_to_its_3_nearest_Ga_Å": [2.468, 2.478, 2.488], "mean_distance_from_an_empty_site_of_Ga_to_its_neighbours_Å": [2.204, 2.238, 2.273]}, "(0/-1)_above_the_valence_band_eV": [0.264, 0.272, 0.278], "(-1/-2)_above_the_valence_band_eV": [0.491, 0.501, 0.514]}, "biaxial_strain_on_(0 0 1)_unless_another_is_named": {"strain_%": [-2.0, -1.0, 0.0, 1.0, 2.0], "stress_GPa": [-2.67, -1.29, 0.0, 1.2, 2.32], "volume_change_per_unit_strain": 1.15, "band_gap_eV": [1.392, 1.342, 1.285, 1.114, 0.947], "rise_of_the_valence_top_beyond_its_mean_slope_meV": [82, 39, 0, 72, 141], "what_spin–orbit_coupling_would_add_to_that_rise_meV": [1, 1, 0, -29, -48], "charge_0": {"change_in_formation_energy_meV": [-191, -75, 0, 27, 22], "mean_distance_from_Se_to_its_3_nearest_Ga_Å": [2.472, 2.477, 2.484, 2.493, 2.501], "mean_distance_from_an_empty_site_of_Ga_to_its_neighbours_Å": [2.267, 2.298, 2.33, 2.387, 2.435]}, "charge_-1": {"plane": ["(0 1 0)", "(0 1 0)", null, "(0 0 1)", "(0 0 1)"], "change_in_formation_energy_meV": [-318, -127, 0, -42, -99], "mean_distance_from_Se_to_its_3_nearest_Ga_Å": [2.466, 2.474, 2.481, 2.488, 2.495], "mean_distance_from_an_empty_site_of_Ga_to_its_neighbours_Å": [2.21, 2.256, 2.301, 2.33, 2.364]}, "charge_-2": {"change_in_formation_energy_meV": [-340, -155, 0, -86, -186], "mean_distance_from_Se_to_its_3_nearest_Ga_Å": [2.464, 2.471, 2.478, 2.486, 2.494], "mean_distance_from_an_empty_site_of_Ga_to_its_neighbours_Å": [2.19, 2.214, 2.238, 2.265, 2.294]}, "(0/-1)_above_the_valence_band_eV": [0.145, 0.22, 0.272, 0.202, 0.151], "(-1/-2)_above_the_valence_band_eV": [0.479, 0.473, 0.501, 0.457, 0.415]}, "uniaxial_stress_along_[1 1 0]_unless_another_is_named": {"strain_%": [-1.0, 0.0, 1.0], "stress_GPa": [-1.25, 0.0, 1.19], "volume_change_per_unit_strain": 0.56, "band_gap_eV": [1.27, 1.285, 1.2], "rise_of_the_valence_top_beyond_its_mean_slope_meV": [59, 0, 34], "what_spin–orbit_coupling_would_add_to_that_rise_meV": [-24, 0, -7], "charge_0": {"direction": ["[1 -1 0]", null, "[1 1 0]"], "change_in_formation_energy_meV": [-63, 0, -7], "mean_distance_from_Se_to_its_3_nearest_Ga_Å": [2.479, 2.484, 2.486], "mean_distance_from_an_empty_site_of_Ga_to_its_neighbours_Å": [2.312, 2.33, 2.35]}, "charge_-1": {"direction": ["[1 0 -1]", null, "[0 1 -1]"], "change_in_formation_energy_meV": [-130, 0, -28], "mean_distance_from_Se_to_its_3_nearest_Ga_Å": [2.476, 2.481, 2.483], "mean_distance_from_an_empty_site_of_Ga_to_its_neighbours_Å": [2.272, 2.301, 2.315]}, "charge_-2": {"direction": ["[1 1 0]", null, "[1 -1 0]"], "change_in_formation_energy_meV": [-159, 0, -43], "mean_distance_from_Se_to_its_3_nearest_Ga_Å": [2.473, 2.478, 2.48], "mean_distance_from_an_empty_site_of_Ga_to_its_neighbours_Å": [2.226, 2.238, 2.251]}, "(0/-1)_above_the_valence_band_eV": [0.204, 0.272, 0.25], "(-1/-2)_above_the_valence_band_eV": [0.473, 0.501, 0.487]}}, "run_times": ["r²SCAN relaxation and search for lower states of the perfect supercell, in the DFT code (256 atoms): 281 s on 32 vCPUs (AMD EPYC).", "r²SCAN relaxation, in the DFT code, 5 runs (255 atoms): 452 to 1,871 s each on 32 vCPUs (AMD EPYC 9755, Intel Xeon Platinum 8488C).", "HSE06 relaxation and search for lower states of the perfect supercell, in the DFT code (256 atoms): 90 s on one H200.", "HSE06 relaxation, in the DFT code, 2 runs (255 atoms): 54 to 62 s each on one H100.", "HSE06 relaxation and search for lower states, in the DFT code, 3 runs (255 atoms): 108 to 189 s each on one H100.", "HSE06 relaxations and searches for lower states under strain of the perfect supercell, in the DFT code, 7 runs (256 atoms): 166 to 315 s each on one H200.", "HSE06 relaxations and searches for lower states under strain, in the DFT code, 3 runs (255 atoms): 785 to 867 s each on one H100.", "DD-r²SCAN relaxation and search for lower states of the perfect supercell, in the DFT code (256 atoms): 122 s on one H200.", "DD-r²SCAN relaxation and search for lower states, in the DFT code, 3 runs (255 atoms): 140 to 173 s each on one H100.", "r²SCAN relaxation and search for lower states, in the DFT code, 3 runs (255 atoms): 594 to 1,765 s each on 32 vCPUs (AMD EPYC 9755)."]}